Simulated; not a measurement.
{"formula": "Ca3MnN4", "space_group": "Pmn2_1", "property": "Bader charges", "method": {"name": "r²SCAN, with Bader's analysis of the density", "program": "our DFT code", "known_error": "In our tests on over 100 crystals, our DFT code's and VASP's mean charges of an element differed by 0.01 e in the median, and by about 0.3 e at most, in perchlorates, where our DFT code's match a calculation with all the electrons."}, "notes": ["Sites are numbered by element in the order of the structure's list, and are given only where an element's atoms differ by 0.05 e or more.", "A Bader charge is not an oxidation state: in a salt it's usually smaller, and in an alloy it also counts how the atoms share the space.", "Our own script averages the atoms' charges, and gives any maximum of the density on a bond between two like atoms of a non-metal or metalloid to those atoms.", "Electrons between the atoms, as in an electride, count as an atom's unless the density has a maximum there.", "The remaining notes are on the crystal's structure and ground state.", "r²SCAN can give a metal moments that are too large, or that the real one lacks, and can choose the wrong order."], "caution": "The crystal's structure or ground state is in some doubt; see the notes after the results.", "structure": {"cell": {"a": 7.446, "b": 6.451, "c": 5.141}, "sites": [["Ca", "2a", 0, 0.1396, 0], ["Ca", "4b", 0.2415, 0.3263, 0.5009], ["Mn", "2a", 0, 0.8183, 0.4473], ["N", "2a", 0, 0.0863, 0.5173], ["N", "2a", 0, 0.8093, 0.1164], ["N", "4b", 0.2006, 0.6931, 0.5319]], "relaxed_in": "r²SCAN", "starting_structure": "a guess, made by putting other elements into a known structure and scaling its cell"}, "values": {"mean_charges_e": {"Ca": 1.46, "Mn": 1.63, "N": -1.5}, "charges_of_unlike_sites_e": {"N1": -1.55, "N2": -1.4, "N3": -1.53}, "mean_basin_volumes_Å3": {"Ca": 13.4, "Mn": 8.3, "N": 18.7}}, "ground_state": {"method": "r²SCAN", "program": "our DFT code", "energy_above_hull_meV_per_atom": 111, "magnetic_order": "ferromagnetic", "kind_of_order_is_decided_in_this_method": false}, "notes_on_the_results": {"notes": ["The remaining notes are on the crystal's structure and ground state.", "The magnetic order is undecided, since the lowest states are too close to rank with confidence.", "Without a U, r²SCAN may turn an insulating nitride with moments into a metal: in our tests HSE06 opened a gap of over 0.3 eV in 12 of 40 such metals."]}, "run_times": {"this_property": ["Our DFT code, r²SCAN single point with Bader charges (16 atoms, 360 k-points, spin-polarised): 71 s on 16 vCPUs (AMD EPYC)."]}}